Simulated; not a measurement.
{"reaction": "Al(CH3)3 + SiF(OSiH3)3 → Al(CH3)2F + Si(CH3)(OSiH3)3", "site": "SiF(OSiH3)3 stands for a fluoride. The surface is silica.", "what": "Exchange. It breaks Al–C and Si–F, and makes Al–F and Si–C.", "about": "In area-selective deposition, unwanted growth often starts at a few sites or flaws of the surface that should stay bare. This is one first reaction at such a site, of a precursor, a fragment of one, an inhibitor, a co-reactant or a by-product. The second reactant is a small molecule that stands for one site of a surface, and its other groups only cap the bonds that would go on into the solid. It's free in the gas, so it lacks the solid's stiffness, crowding and neighbouring sites, and a cap that bends round and binds can set a value or a trend. Each molecule is taken as a monomer, though some dimerise, as many of Al's do. The entropies and rates are those of two free molecules, so they don't give a chance of sticking to a surface. The reaction was listed by rule, so the same pair may react faster in another way, and its molecules may never have been made. A complex may be held by a cap, and needn't be the lowest. Formulas show which atoms were joined at the start, and no multiple bonds.", "method": {"program": "PySCF 2.15.1, in Gaussian basis sets with density fitting. Elements beyond Kr have scalar-relativistic core potentials, and lighter ones no relativity.", "search": "The learned potential OrbMol-v2 searched each molecule's shapes, conformers and spins. It sought the path from random guesses with the bonds half made, and by drawing the free molecules together, and followed each saddle down on both sides. Isomers of one complex are taken to interconvert freely.", "structures": "The lowest few forms of each molecule and the lowest path's saddles were relaxed in ωB97X-D3(BJ), in def2-TZVP with def2-SVP on C and H. So were that path's intermediates, and the reactants' complex and the deepest one where the potential binds them by over 34 kJ/mol, in one whole spin. That functional also gave the harmonic vibrations (by finite differences), the dipoles, the Mayer bond orders and the Hirshfeld charges, whose free atoms are spherical, spin-restricted Hartree–Fock ones.", "energies": "Single points on those structures in def2-TZVPD, with no counterpoise correction. ωB97M-V is the main method, and each molecule has the spin that is lowest in it. Open shells are unrestricted, and so is a singlet saddle, pair's complex or molecule with a partly filled d shell, where ωB97X-D3(BJ) finds that lower. Those states were tested for stability only in that functional, from which the others start. The d⁰ molecules of Cr, Ru and Os were tested too, unless a doubt says otherwise, but are taken as open shells only where all four functionals prefer that by 8 kJ/mol or more, since exact exchange favours it. Other singlet molecules are restricted and untested. r²SCAN has no exact exchange, and usually puts barriers too low. Spin–orbit coupling is left out, but for the levels of free O, OH and halogen atoms, which are from separate first-order PBE0 runs in our DFT code.", "CCSD(T)": "On restricted Hartree–Fock orbitals with a frozen core, in def2-TZVPP, plus MP2's change on going to def2-QZVPP. It isn't extrapolated to a complete basis. Transition metals' outer s and p shells, and the d shells of Ga to Br and In to I, are correlated in these valence bases with no counterpoise correction, which overbinds their saddles and complexes (by up to 26 kJ/mol, or 39%, in a few tests in MP2).", "thermal_terms": "Ideal gases at 1 bar, of rigid rotors with unscaled harmonic vibrations, each in one conformer. The entropy of modes under about 100 cm⁻¹ is damped by Grimme's formula. All the methods share these terms.", "rates": "Transition-state theory from the free reactants over each saddle, with Eckart's tunnelling. That is in series with their meeting, as hard spheres 5 Å across, and with the products' parting, by detailed balance with such a meeting (or for a single product, with its falling apart at kT/h). They're forward rates, in the limit of high pressure, with any complex in a steady state. An error of 10 kJ/mol changes one eightfold at 300 °C. The shared entropies' error can be tenfold too, and isn't in the spread."}, "known_errors": ["Against measurements on small molecules, ωB97M-V missed three of our five marks. Its reaction enthalpies are off by 7 kJ/mol on average (8%) in 27 cases with no transition metal, which passed, and by 20 (24%) in 14 with one, which missed. Its 16 rates of abstraction are off threefold on average, which passed. Its 12 other rates are off twentyfold, and their changes between like cases by 106%, which missed. The worst are its only two of transition metals: Ti(NMe2)4 with NH3 is ten million times too slow, for no known reason, and Fe(CO)4 with H2, which changes spin, 20,000 times too fast. Its 20 activation energies are off by 7 kJ/mol (42%), which missed. In that order CCSD(T), which lacks that Ti case, is off by 6%, 16%, elevenfold, eightfold and 21%. Four more cases have no calculated rate. Nearly all the rates are of silanes and germanes, and none is of Mo, W, Ru, Rh or Ir, nor of an exchange between centres, a silylation, an addition to an oxo or a transfer of O.", "In 47 random cases with a rate, most of them small, a separate search from other random starts gave one over ten times higher in 1 (2%), by 300,000 times, and over ten times lower in 2.", "DFT refines only the potential's lowest saddle for a stage, unless that fails. ", "No site's model was checked against a measurement on a surface. So a small difference between two sites may be chance."], "molecules": {"Al(CH3)3": {"spin": "singlet", "reacting_bonds": ["Al–C 1.96 Å, order 1.05"], "dipole_D": 0.01, "symmetry_number": 6}, "SiF(OSiH3)3": {"spin": "singlet", "reacting_bonds": ["Si–F 1.58 Å, order 1.22"], "charges_e": ["Si +0.63"], "dipole_D": 2.32, "symmetry_number": 3}, "Al(CH3)2F": {"spin": "singlet", "reacting_bonds": ["Al–F 1.67 Å, order 1.06"], "charges_e": ["Al +0.65"], "dipole_D": 1.97, "symmetry_number": 2}, "Si(CH3)(OSiH3)3": {"spin": "singlet", "reacting_bonds": ["Si–C 1.84 Å, order 1.22"], "charges_e": ["Si +0.57"], "dipole_D": 0.15, "symmetry_number": 3}}, "reaction_enthalpy_at_298_K_kJ_mol": {"ωB97M-V": -54.7, "PW6B95-D3(BJ)": -55.6, "PBE0-D3(BJ)": -55.1, "r²SCAN-D4": -53.5, "CCSD(T)": -52.0, "range": "3.6 kJ/mol, 7% of their mean size", "signs": "agree"}, "of_which_zero_point_kJ_mol": 3.9, "reaction_entropy_at_298_K_J_mol_K": -1.8, "ωB97M-V_reaction_free_energy_at_1_bar_kJ_mol": {"100 °C": -54.5, "200 °C": -55.0, "300 °C": -55.6, "400 °C": -56.2}, "paths": [{"whole_spin": "singlet", "tries": 224, "path": "The lowest found. A lower one may exist.", "stages": [{"saddle_between": "the reactants' complex and the products' complex, by descents on the potential, whose saddle is like this one", "imaginary_mode_cm-1": "89i", "enthalpy_over_the_free_reactants_at_298_K_kJ_mol": {"ωB97M-V": 37.2, "PW6B95-D3(BJ)": 34.8, "PBE0-D3(BJ)": 36.9, "r²SCAN-D4": 33.7, "range": "3.5 kJ/mol, 10% of their mean size", "signs": "agree"}, "of_which_zero_point_kJ_mol": 9.5, "entropy_at_298_K_J_mol_K": -210.8, "parting": ["Al–C 2.05 Å, order 0.68", "Si–F 1.73 Å, order 0.67"], "forming": ["Al–F 1.88 Å, order 0.46", "Si–C 2.25 Å, order 0.53"], "other_bonds_between_the_two": ["Al–Si 2.78 Å, order 0.13"], "charge_on_the_first_reactants_atoms_e": 0.08, "structure_Å": "Al 0.00 0.00 0.00; C 0.38 1.97 -0.42; H 0.67 2.73 -1.16; H -0.71 1.89 -0.66; H 0.48 2.42 0.57; C -0.93 -0.98 -1.40; H -2.01 -0.77 -1.39; H -0.82 -2.07 -1.27; H -0.55 -0.73 -2.40; C -0.36 -0.14 1.90; H 0.42 0.34 2.52; H -1.32 0.34 2.17; H -0.43 -1.20 2.23; F 1.82 -0.36 -0.27; Si 2.29 1.05 -1.16; O 2.95 2.28 -0.32; Si 4.56 2.64 -0.14; H 4.61 3.86 0.70; H 5.27 1.54 0.55; H 5.19 2.92 -1.45; O 3.73 0.30 -1.60; Si 4.52 -1.12 -1.40; H 4.87 -1.32 0.03; H 5.77 -1.06 -2.20; H 3.69 -2.26 -1.85; O 1.64 1.17 -2.66; Si 2.30 0.68 -4.09; H 1.28 0.96 -5.13; H 2.59 -0.78 -4.07; H 3.54 1.43 -4.40"}], "lowest_complexes_found": [{"what": "the products' complex", "enthalpy_over_the_free_reactants_at_298_K_kJ_mol": {"ωB97M-V": -146.2, "PW6B95-D3(BJ)": -146.0, "PBE0-D3(BJ)": -142.5, "r²SCAN-D4": -144.7, "range": "3.7 kJ/mol, 3% of their mean size", "signs": "agree"}, "entropy_at_298_K_J_mol_K": -193.8, "parting": ["Al–C 3.79 Å, order 0.00", "Si–F 2.85 Å, order 0.06"], "forming": ["Al–F 1.71 Å, order 0.86", "Si–C 1.83 Å, order 1.26"], "other_bonds_between_the_two": ["Al–O 1.96 Å, order 0.46"], "charge_on_the_first_reactants_atoms_e": 0.05}, {"what": "the reactants' complex", "enthalpy_over_the_free_reactants_at_298_K_kJ_mol": {"ωB97M-V": -53.6, "PW6B95-D3(BJ)": -55.0, "PBE0-D3(BJ)": -50.8, "r²SCAN-D4": -50.9, "range": "4.2 kJ/mol, 8% of their mean size", "signs": "agree"}, "entropy_at_298_K_J_mol_K": -190.7, "parting": ["Al–C 1.97 Å, order 1.03", "Si–F 1.58 Å, order 1.23"], "forming": ["Al–F 3.58 Å, order 0.00", "Si–C 3.39 Å, order 0.04"], "other_bonds_between_the_two": ["Al–O 2.06 Å, order 0.33"], "charge_on_the_first_reactants_atoms_e": -0.22}]}], "rates": {"°C": [100, 200, 300, 400], "log10_rate_constant_cm3_per_molecule_and_s": {"ωB97M-V": [-22.5, -21.1, -20.2, -19.4], "PW6B95-D3(BJ)": [-22.2, -20.9, -19.9, -19.2], "PBE0-D3(BJ)": [-22.5, -21.1, -20.1, -19.4], "r²SCAN-D4": [-22.0, -20.7, -19.8, -19.2], "range": [0.5, 0.4, 0.4, 0.2]}, "ωB97M-V_log10_chance_per_collision": [-13.0, -11.7, -10.7, -10.0], "ωB97M-V_limited_at_300_°C_by": "a saddle", "ωB97M-V_tunnelling_factor_at_the_highest_saddle": [1.0, 1.0, 1.0, 1.0]}, "run_times": ["search over shapes, conformers and spins, with the learned potential OrbMol-v2, 4 runs (10 to 20 atoms): 19 to 109 s each on 4 vCPUs (AMD EPYC, Intel Xeon).", "ωB97X-D3(BJ) relaxations and vibrations, and single points in four functionals, in PySCF, 2 runs (10 to 13 atoms): 127 to 320 s each on 4 vCPUs (AMD EPYC).", "ωB97X-D3(BJ) relaxations and vibrations, and single points in four functionals, in PySCF, 2 runs (17 to 20 atoms): 697 to 857 s each on 16 vCPUs (AMD EPYC).", "search for a reaction's path, with the learned potential OrbMol-v2, 2 runs (30 atoms): 822 to 926 s each on 16 vCPUs (AMD EPYC, Intel Xeon).", "ωB97X-D3(BJ) saddle search and vibrations, and single points in four functionals, in PySCF (30 atoms): 2,160 s on 32 vCPUs (AMD EPYC).", "ωB97X-D3(BJ) relaxation of a complex, its vibrations, and single points in four functionals, in PySCF, 2 runs (30 atoms): 2,504 to 2,567 s each on 32 vCPUs (AMD EPYC).", "CCSD(T) in a triple-zeta basis, and MP2 in that and a quadruple-zeta one, in PySCF, 2 runs (10 to 13 atoms): 176 to 398 s each on 8 vCPUs (AMD EPYC).", "CCSD(T) in a triple-zeta basis, and MP2 in that and a quadruple-zeta one, in PySCF, 2 runs (17 to 20 atoms): 2,596 to 6,911 s each on 32 vCPUs (AMD EPYC)."]}